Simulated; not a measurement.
{"series": "Ideal strengths of C54 TiSi2", "what_changes": "the load", "about": "These values are gathered from the members' own records, and the series may have further members that aren't given here. A pair of members is compared in the methods that have both. The methods disagree on it if two put it in opposite orders, each by more than any stated margin, and it's otherwise too close to tell if one is within that margin. Signs are counted likewise. A percentage is null where the mean size is within the margin. Agreement between methods doesn't show that they're right.", "quantities": [{"quantity": "the peak stress, in GPa", "methods_and_checks": [{"for": ["tension along [0 0 1]", "tension along [0 1 0]", "tension along [0 1 1]", "tension along [1 0 0]", "tension along [1 0 1]", "tension along [1 1 0]"], "about": "The ideal strength is the first peak of the true stress against the engineering strain, along a path that keeps the cell's periodicity and the symmetry that the load leaves. It is an upper bound for a crystal with no defects, and real ones usually fail far below it. Each functional followed its own path in VASP 6.6.1 (a patched build). On the cases calculated so far, the main method missed its check against published measurements, most of them taken from abstracts or at second hand: the limit in tension should be at least the strength of the best whiskers, nanowires and sheets, and was 2.4 times that at the median of 31 axes. But it was over 10% below in 5, mostly fcc metals along [1 1 0], whose measurements are themselves doubtful. Over all, the order was right in 84% of the pairs whose measurements differ by over 30%."}, {"for": ["compression along [0 0 1]", "compression along [0 1 0]", "compression along [1 0 0]", "uniaxial strain normal to (0 0 1)", "uniaxial strain normal to (0 1 0)", "uniaxial strain normal to (1 0 0)", "biaxial tension in (0 0 1)", "biaxial tension in (0 1 0)", "biaxial tension in (1 0 0)", "hydrostatic tension"], "about": "The ideal strength is the first peak of the true stress against the engineering strain, along a path that keeps the cell's periodicity and the symmetry that the load leaves. It is an upper bound for a crystal with no defects, and real ones usually fail far below it. Each functional followed its own path in VASP 6.6.1 (a patched build). Values of this sort haven't been checked against measurements."}, {"for": ["shear on (0 0 1) along [0 1 0]", "shear on (0 0 1) along [1 0 0]", "shear on (0 0 1) along [1 1 0]", "shear on (0 1 1) along [0 -1 1]", "shear on (0 1 1) along [0 1 -1]"], "about": "The ideal strength is the first peak of the true stress against the engineering strain, along a path that keeps the cell's periodicity and the symmetry that the load leaves. It is an upper bound for a crystal with no defects, and real ones usually fail far below it. Each functional followed its own path in VASP 6.6.1 (a patched build). On the cases calculated so far, the main method missed its check against published measurements, most of them taken from abstracts or at second hand: a crystal's lowest limit in shear differed from the stress at an indenter's first pop-in by 38% (1.9 GPa) at the median of 22 crystals, and was the higher in 12, and the order was right in 83% of the pairs whose measurements differ by over 30%."}], "members": [{"member": "tension along [0 0 1]", "note": "In r²SCAN the path becomes unstable at very roughly 8.5% strain and 23.4 GPa, which is 75% of its highest stress, by a long elastic wave that runs along about (1, 0, 0) in x, y and z and moves the atoms along (0, 0, 1). The tests place it only between 21.8 and 25.6 GPa. Beyond that the crystal would leave this path. It may fail there, or turn into a less symmetric form that carries more, which wasn't followed.", "r2SCAN": 31.2, "PBEsol": 31.8, "RPBE": 28.0}, {"member": "tension along [0 1 0]", "r2SCAN": 28.5, "PBEsol": 29.0, "RPBE": 25.3}, {"member": "tension along [0 1 1]", "note": "In r²SCAN the path becomes unstable at about 12.4% strain and 26.1 GPa, which is 92% of its highest stress, by a long elastic wave that runs along about (1, 0, 0) in x, y and z and moves the atoms along (0, -0.9, 0.5). Beyond that the crystal would leave this path. It may fail there, or turn into a less symmetric form that carries more, which wasn't followed.", "r2SCAN": 28.4, "PBEsol": 28.3, "RPBE": 24.9}, {"member": "tension along [1 0 0]", "r2SCAN": 20.8, "PBEsol": 24.0, "RPBE": 19.3}, {"member": "tension along [1 0 1]", "r2SCAN": 23.2, "PBEsol": 22.7, "RPBE": 20.0}, {"member": "tension along [1 1 0]", "r2SCAN": 23.0, "PBEsol": 26.4, "RPBE": 21.4}, {"member": "compression along [0 0 1]", "note": "In r²SCAN the path becomes unstable at very roughly 14.5% strain and 79.4 GPa, which is 93% of its highest stress, by a long elastic wave that runs along about (0, 0, 1) in x, y and z and moves the atoms along (1, 0, 0), or else by a phonon at Γ, which is imaginary in the same test. The tests place it only between 77.4 and 84.9 GPa. Beyond that the crystal would leave this path. It may fail there, or turn into a less symmetric form that carries more, which wasn't followed.", "r2SCAN": 85.3, "PBEsol": 85.1, "RPBE": 76.5}, {"member": "compression along [0 1 0]", "note": "In r²SCAN the path becomes unstable at about 13.2% strain and 53.3 GPa, which is 94% of its highest stress, by a soft phonon at q = (0, 0.667, 0). Beyond that the crystal would leave this path. It may fail there, or turn into a less symmetric form that carries more, which wasn't followed.", "r2SCAN": 56.6, "PBEsol": 54.4, "RPBE": 50.3}, {"member": "compression along [1 0 0]", "note": "In r²SCAN the path becomes unstable at about 11.9% strain and 62.3 GPa, which is 76% of its highest stress, by a soft phonon at q = (1, 0, 0). Beyond that the crystal would leave this path. It may fail there, or turn into a less symmetric form that carries more, which wasn't followed.", "r2SCAN": 81.5, "PBEsol": 76.8, "RPBE": 70.3}, {"member": "shear on (0 0 1) along [0 1 0]", "note": "In r²SCAN the path becomes unstable at very roughly 22.1% strain and 21.4 GPa, which is 95% of its highest stress, by a long elastic wave that runs along about (-0.7, 0, 0.7) in x, y and z and moves the atoms along (0, -1, 0). The tests place it only between 20.9 and 22.4 GPa. Beyond that the crystal would leave this path. It may fail there, or turn into a less symmetric form that carries more, which wasn't followed.", "r2SCAN": 22.4, "PBEsol": 21.5, "RPBE": 19.8}, {"member": "shear on (0 0 1) along [1 0 0]", "r2SCAN": 16.3, "PBEsol": 15.4, "RPBE": 14.0}, {"member": "shear on (0 0 1) along [1 1 0]", "r2SCAN": 16.7, "PBEsol": 16.3, "RPBE": 14.7}, {"member": "shear on (0 1 1) along [0 -1 1]", "r2SCAN": 21.0, "PBEsol": 20.5, "RPBE": 18.6}, {"member": "shear on (0 1 1) along [0 1 -1]", "note": "In r²SCAN the path becomes unstable at about 19.4% strain and 21.0 GPa, which is 93% of its highest stress, by a soft phonon at q = (1, 0, 0). Beyond that the crystal would leave this path. It may fail there, or turn into a less symmetric form that carries more, which wasn't followed.", "r2SCAN": 22.6, "PBEsol": 22.5, "RPBE": 20.0}, {"member": "uniaxial strain normal to (0 0 1)", "note": "In r²SCAN the path becomes unstable at very roughly 9.0% strain and 25.0 GPa, which is 79% of its highest stress, by a long elastic wave that runs along about (1, 0, 0) in x, y and z and moves the atoms along (0, 0, 1), or else by a phonon at Γ, which is imaginary in the same test. The tests place it only between 25.0 and 28.2 GPa. Beyond that the crystal would leave this path. It may fail there, or turn into a less symmetric form that carries more, which wasn't followed.", "r2SCAN": 31.6, "PBEsol": 32.2, "RPBE": 28.4}, {"member": "uniaxial strain normal to (0 1 0)", "note": "In r²SCAN the path becomes unstable at about 15.6% strain and 28.5 GPa, which is 96% of its highest stress, by a soft phonon at q = (1, 0, 0). Beyond that the crystal would leave this path. It may fail there, or turn into a less symmetric form that carries more, which wasn't followed.", "r2SCAN": 29.6, "PBEsol": 30.2, "RPBE": 26.3}, {"member": "uniaxial strain normal to (1 0 0)", "r2SCAN": 21.0, "PBEsol": 24.3, "RPBE": 19.6}, {"member": "biaxial tension in (0 0 1)", "r2SCAN": 20.7, "PBEsol": 22.5, "RPBE": 19.2}, {"member": "biaxial tension in (0 1 0)", "note": "In r²SCAN the path becomes unstable at about 9.8% strain and 19.8 GPa, which is 96% of its highest stress, by a long elastic wave that runs along about (1, 0, 0) in x, y and z and moves the atoms along (1, 0, 0). Beyond that the crystal would leave this path. It may fail there, or turn into a less symmetric form that carries more, which wasn't followed.", "r2SCAN": 20.6, "PBEsol": 23.6, "RPBE": 19.5}, {"member": "biaxial tension in (1 0 0)", "note": "In r²SCAN the path becomes unstable at very roughly 8.3% strain and 23.8 GPa, which is 88% of its highest stress, by a long elastic wave that runs along about (0, 0, 1) in x, y and z and moves the atoms along (0, 1, 0), or else by a phonon at Γ, which is imaginary in the same test. The tests place it only between 23.5 and 25.8 GPa. Beyond that the crystal would leave this path. It may fail there, or turn into a less symmetric form that carries more, which wasn't followed.", "r2SCAN": 27.0, "PBEsol": 27.3, "RPBE": 23.9}, {"member": "hydrostatic tension", "note": "In r²SCAN the path becomes unstable at about 8.5% strain and 20.4 GPa, which is 98% of its highest stress, by a long elastic wave that runs along about (0.2, -0.7, 0.7) in x, y and z and moves the atoms along (0.2, 0.7, 0.7). Beyond that the crystal would leave this path. It may fail there, or turn into a less symmetric form that carries more, which wasn't followed.", "r2SCAN": 20.8, "PBEsol": 23.1, "RPBE": 19.8}], "agreement": {"margin": 0.2, "all methods": {"on_each_member's_sign": {"agree": 21, "disagree": 0}, "on_each_pair's_order": {"agree": 176, "disagree": 17, "too_close_to_tell": 17}}, "PBEsol against r2SCAN": {"on_each_member's_sign": {"agree": 21, "disagree": 0}, "on_each_pair's_order": {"agree": 178, "disagree": 15, "too_close_to_tell": 17}, "mean_difference": 0.433, "mean_absolute_difference_as_percent_of_the_mean_size": 4.6, "mean_absolute_difference_in_changes_between_members_as_percent_of_their_mean_size": 12.6}, "RPBE against r2SCAN": {"on_each_member's_sign": {"agree": 21, "disagree": 0}, "on_each_pair's_order": {"agree": 187, "disagree": 2, "too_close_to_tell": 21}, "mean_difference": -3.29, "mean_absolute_difference_as_percent_of_the_mean_size": 10.6, "mean_absolute_difference_in_changes_between_members_as_percent_of_their_mean_size": 14.0}}}, {"quantity": "the strain at the peak, in per cent", "methods_and_checks": [{"for": ["tension along [0 0 1]", "tension along [0 1 0]", "tension along [0 1 1]", "tension along [1 0 0]", "tension along [1 0 1]", "tension along [1 1 0]"], "about": "The ideal strength is the first peak of the true stress against the engineering strain, along a path that keeps the cell's periodicity and the symmetry that the load leaves. It is an upper bound for a crystal with no defects, and real ones usually fail far below it. Each functional followed its own path in VASP 6.6.1 (a patched build). On the cases calculated so far, the main method missed its check against published measurements, most of them taken from abstracts or at second hand: the limit in tension should be at least the strength of the best whiskers, nanowires and sheets, and was 2.4 times that at the median of 31 axes. But it was over 10% below in 5, mostly fcc metals along [1 1 0], whose measurements are themselves doubtful. Over all, the order was right in 84% of the pairs whose measurements differ by over 30%."}, {"for": ["compression along [0 0 1]", "compression along [0 1 0]", "compression along [1 0 0]", "uniaxial strain normal to (0 0 1)", "uniaxial strain normal to (0 1 0)", "uniaxial strain normal to (1 0 0)", "biaxial tension in (0 0 1)", "biaxial tension in (0 1 0)", "biaxial tension in (1 0 0)", "hydrostatic tension"], "about": "The ideal strength is the first peak of the true stress against the engineering strain, along a path that keeps the cell's periodicity and the symmetry that the load leaves. It is an upper bound for a crystal with no defects, and real ones usually fail far below it. Each functional followed its own path in VASP 6.6.1 (a patched build). Values of this sort haven't been checked against measurements."}, {"for": ["shear on (0 0 1) along [0 1 0]", "shear on (0 0 1) along [1 0 0]", "shear on (0 0 1) along [1 1 0]", "shear on (0 1 1) along [0 -1 1]", "shear on (0 1 1) along [0 1 -1]"], "about": "The ideal strength is the first peak of the true stress against the engineering strain, along a path that keeps the cell's periodicity and the symmetry that the load leaves. It is an upper bound for a crystal with no defects, and real ones usually fail far below it. Each functional followed its own path in VASP 6.6.1 (a patched build). On the cases calculated so far, the main method missed its check against published measurements, most of them taken from abstracts or at second hand: a crystal's lowest limit in shear differed from the stress at an indenter's first pop-in by 38% (1.9 GPa) at the median of 22 crystals, and was the higher in 12, and the order was right in 83% of the pairs whose measurements differ by over 30%."}], "members": [{"member": "tension along [0 0 1]", "note": "In r²SCAN the path becomes unstable at very roughly 8.5% strain and 23.4 GPa, which is 75% of its highest stress, by a long elastic wave that runs along about (1, 0, 0) in x, y and z and moves the atoms along (0, 0, 1). The tests place it only between 21.8 and 25.6 GPa. Beyond that the crystal would leave this path. It may fail there, or turn into a less symmetric form that carries more, which wasn't followed.", "r2SCAN": 22.5, "PBEsol": 22.5, "RPBE": 22.5}, {"member": "tension along [0 1 0]", "r2SCAN": 20.0, "PBEsol": 20.0, "RPBE": 20.0}, {"member": "tension along [0 1 1]", "note": "In r²SCAN the path becomes unstable at about 12.4% strain and 26.1 GPa, which is 92% of its highest stress, by a long elastic wave that runs along about (1, 0, 0) in x, y and z and moves the atoms along (0, -0.9, 0.5). Beyond that the crystal would leave this path. It may fail there, or turn into a less symmetric form that carries more, which wasn't followed.", "r2SCAN": 17.5, "PBEsol": 17.5, "RPBE": 17.5}, {"member": "tension along [1 0 0]", "r2SCAN": 11.2, "PBEsol": 13.2, "RPBE": 11.6}, {"member": "tension along [1 0 1]", "r2SCAN": 15.7, "PBEsol": 15.8, "RPBE": 15.0}, {"member": "tension along [1 1 0]", "r2SCAN": 14.6, "PBEsol": 19.7, "RPBE": 15.8}, {"member": "compression along [0 0 1]", "note": "In r²SCAN the path becomes unstable at very roughly 14.5% strain and 79.4 GPa, which is 93% of its highest stress, by a long elastic wave that runs along about (0, 0, 1) in x, y and z and moves the atoms along (1, 0, 0), or else by a phonon at Γ, which is imaginary in the same test. The tests place it only between 77.4 and 84.9 GPa. Beyond that the crystal would leave this path. It may fail there, or turn into a less symmetric form that carries more, which wasn't followed.", "r2SCAN": 16.6, "PBEsol": 16.6, "RPBE": 17.0}, {"member": "compression along [0 1 0]", "note": "In r²SCAN the path becomes unstable at about 13.2% strain and 53.3 GPa, which is 94% of its highest stress, by a soft phonon at q = (0, 0.667, 0). Beyond that the crystal would leave this path. It may fail there, or turn into a less symmetric form that carries more, which wasn't followed.", "r2SCAN": 15.3, "PBEsol": 14.6, "RPBE": 15.0}, {"member": "compression along [1 0 0]", "note": "In r²SCAN the path becomes unstable at about 11.9% strain and 62.3 GPa, which is 76% of its highest stress, by a soft phonon at q = (1, 0, 0). Beyond that the crystal would leave this path. It may fail there, or turn into a less symmetric form that carries more, which wasn't followed.", "r2SCAN": 14.8, "PBEsol": 14.5, "RPBE": 14.5}, {"member": "shear on (0 0 1) along [0 1 0]", "note": "In r²SCAN the path becomes unstable at very roughly 22.1% strain and 21.4 GPa, which is 95% of its highest stress, by a long elastic wave that runs along about (-0.7, 0, 0.7) in x, y and z and moves the atoms along (0, -1, 0). The tests place it only between 20.9 and 22.4 GPa. Beyond that the crystal would leave this path. It may fail there, or turn into a less symmetric form that carries more, which wasn't followed.", "r2SCAN": 24.5, "PBEsol": 24.5, "RPBE": 24.5}, {"member": "shear on (0 0 1) along [1 0 0]", "r2SCAN": 24.5, "PBEsol": 24.5, "RPBE": 24.5}, {"member": "shear on (0 0 1) along [1 1 0]", "r2SCAN": 23.6, "PBEsol": 23.6, "RPBE": 23.4}, {"member": "shear on (0 1 1) along [0 -1 1]", "r2SCAN": 24.5, "PBEsol": 23.4, "RPBE": 24.5}, {"member": "shear on (0 1 1) along [0 1 -1]", "note": "In r²SCAN the path becomes unstable at about 19.4% strain and 21.0 GPa, which is 93% of its highest stress, by a soft phonon at q = (1, 0, 0). Beyond that the crystal would leave this path. It may fail there, or turn into a less symmetric form that carries more, which wasn't followed.", "r2SCAN": 24.5, "PBEsol": 24.5, "RPBE": 24.5}, {"member": "uniaxial strain normal to (0 0 1)", "note": "In r²SCAN the path becomes unstable at very roughly 9.0% strain and 25.0 GPa, which is 79% of its highest stress, by a long elastic wave that runs along about (1, 0, 0) in x, y and z and moves the atoms along (0, 0, 1), or else by a phonon at Γ, which is imaginary in the same test. The tests place it only between 25.0 and 28.2 GPa. Beyond that the crystal would leave this path. It may fail there, or turn into a less symmetric form that carries more, which wasn't followed.", "r2SCAN": 21.0, "PBEsol": 24.0, "RPBE": 21.0}, {"member": "uniaxial strain normal to (0 1 0)", "note": "In r²SCAN the path becomes unstable at about 15.6% strain and 28.5 GPa, which is 96% of its highest stress, by a soft phonon at q = (1, 0, 0). Beyond that the crystal would leave this path. It may fail there, or turn into a less symmetric form that carries more, which wasn't followed.", "r2SCAN": 19.4, "PBEsol": 21.0, "RPBE": 21.0}, {"member": "uniaxial strain normal to (1 0 0)", "r2SCAN": 11.2, "PBEsol": 13.7, "RPBE": 12.0}, {"member": "biaxial tension in (0 0 1)", "r2SCAN": 18.0, "PBEsol": 18.0, "RPBE": 18.0}, {"member": "biaxial tension in (0 1 0)", "note": "In r²SCAN the path becomes unstable at about 9.8% strain and 19.8 GPa, which is 96% of its highest stress, by a long elastic wave that runs along about (1, 0, 0) in x, y and z and moves the atoms along (1, 0, 0). Beyond that the crystal would leave this path. It may fail there, or turn into a less symmetric form that carries more, which wasn't followed.", "r2SCAN": 14.0, "PBEsol": 16.0, "RPBE": 14.0}, {"member": "biaxial tension in (1 0 0)", "note": "In r²SCAN the path becomes unstable at very roughly 8.3% strain and 23.8 GPa, which is 88% of its highest stress, by a long elastic wave that runs along about (0, 0, 1) in x, y and z and moves the atoms along (0, 1, 0), or else by a phonon at Γ, which is imaginary in the same test. The tests place it only between 23.5 and 25.8 GPa. Beyond that the crystal would leave this path. It may fail there, or turn into a less symmetric form that carries more, which wasn't followed.", "r2SCAN": 12.0, "PBEsol": 12.0, "RPBE": 12.0}, {"member": "hydrostatic tension", "note": "In r²SCAN the path becomes unstable at about 8.5% strain and 20.4 GPa, which is 98% of its highest stress, by a long elastic wave that runs along about (0.2, -0.7, 0.7) in x, y and z and moves the atoms along (0.2, 0.7, 0.7). Beyond that the crystal would leave this path. It may fail there, or turn into a less symmetric form that carries more, which wasn't followed.", "r2SCAN": 9.0, "PBEsol": 14.0, "RPBE": 14.0}], "agreement": {"margin": 2.0, "all methods": {"on_each_member's_sign": {"agree": 21, "disagree": 0}, "on_each_pair's_order": {"agree": 140, "disagree": 2, "too_close_to_tell": 68}}, "PBEsol against r2SCAN": {"on_each_member's_sign": {"agree": 21, "disagree": 0}, "on_each_pair's_order": {"agree": 142, "disagree": 1, "too_close_to_tell": 67}, "mean_difference": 0.914, "mean_absolute_difference_as_percent_of_the_mean_size": 6.3, "mean_absolute_difference_in_changes_between_members_as_percent_of_their_mean_size": 30.3}, "RPBE against r2SCAN": {"on_each_member's_sign": {"agree": 21, "disagree": 0}, "on_each_pair's_order": {"agree": 155, "disagree": 1, "too_close_to_tell": 54}, "mean_difference": 0.376, "mean_absolute_difference_as_percent_of_the_mean_size": 2.9, "mean_absolute_difference_in_changes_between_members_as_percent_of_their_mean_size": 15.9}}}]}